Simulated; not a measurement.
{"formula": "Pt2TiGa", "space_group": "Pmmn", "property": "orbital make-up of the electronic states", "method": {"name": "r²SCAN, with Löwdin's projections of the states", "program": "our DFT code", "known_error": "In our tests on 61 crystals, our DFT code and VASP agreed within 0.05 eV on a centre and 1 point on a share nine times in ten, but another choice of orbitals often changes a share by 10 to 60% of itself, and typically moves a centre by 0.1 eV, or by 0.3 for an early metal's d and 0.7 for a metal's p."}, "notes": ["Our DFT code projects the states on free atoms' orbitals, made orthogonal by Löwdin's method, and our own script averages over energy, so counts and shares are approximate.", "A shell's centre is the mean energy of the middle 80% of its filled states, over all its element's atoms, and its marks are the means around their 10% and 90% points. Its count includes its share of the bonds, so a formally empty shell has one too.", "Energies are from the Fermi level, and states are counted down to −12 eV, or −17 for Ti 3d, Ga 4s and Ga 4p. A shell may have gaps between its marks, so its centre is a mean and needn't be a level. Weight in a distant band can pull a mark far out, and the centre too.", "Densities of states are of both spins, and are converged to about 5%, except beside narrow peaks and in dips. Those at the Fermi level are averaged over about 0.1 eV, so beside a steep edge they take in its tail.", "The rest of the states lies in shells that aren't named, such as most elements' outer s, or in no orbital, as between the atoms. Most metals' empty p shells aren't projected on, so their neighbours' counts and shares take in part of that weight.", "These states are calculated without spin–orbit coupling, which would split Pt 5d."], "values": {"filled_shells": {"Pt 5d": {"electrons_per_atom": 8.9, "centre_eV": -4.16, "lower_mark_eV": -6.1, "upper_mark_eV": -2.1}, "Ti 3d": {"electrons_per_atom": 2.8, "centre_eV": -2.76, "lower_mark_eV": -6.1, "upper_mark_eV": -0.3}, "Ga 4s": {"electrons_per_atom": 1.2, "centre_eV": -7.7, "lower_mark_eV": -9.8, "upper_mark_eV": -2.1}, "Ga 4p": {"electrons_per_atom": 2.5, "centre_eV": -4.28, "lower_mark_eV": -7.3, "upper_mark_eV": -0.8}}, "states_at_the_fermi_level_per_eV_per_atom": 0.61, "mean_states_per_eV_per_atom_in_ranges_from_the_fermi_level": {"−1.5 to 0 eV": 0.43, "−0.3 to 0 eV": 0.54, "0 to 0.3 eV": 0.58, "0 to 1.5 eV": 0.91}, "shares_at_the_fermi_level_percent": {"Ti 3d": 51, "Pt 5d": 25, "Ga 4p": 14, "Ga 4s": 2, "the rest": 8}, "states_at_the_fermi_level_per_eV_per_atom_of_its_element": {"Pt 5d": 0.31, "Ti 3d": 1.26, "Ga 4s": 0.043, "Ga 4p": 0.33}}, "structure": {"origin_choice": 2, "cell": {"a": 4.621, "b": 5.512, "c": 4.715}, "sites": [["Pt", "4e", 0.25, 0.501, 0.1935], ["Ti", "2a", 0.25, 0.25, 0.688], ["Ga", "2b", 0.25, 0.75, 0.6976]], "relaxed_in": "r²SCAN", "starting_structure": "a guess, made by putting other elements into another crystal's structure, and relaxing or resizing it with learned potentials"}, "ground_state": {"method": "r²SCAN", "program": "our DFT code", "energy_above_hull_meV_per_atom": 0, "magnetic_order": "none"}, "notes_on_the_results": {"notes": ["Within 1.5 eV of the Fermi level the density of states, per eV and atom and averaged over about 0.1 eV, is highest (1.47) at +1.15 eV. Within 1.5 eV of the Fermi level it is lowest (0.35) at −0.65 eV."]}, "run_times": {"this_property": ["Our DFT code, r²SCAN single point with density of states (8 atoms, 448 k-points, 2,352-point k-mesh for the density of states): 23 s on 16 vCPUs (AMD EPYC)."]}}